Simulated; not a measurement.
{"formula": "BaCa2MoN4", "space_group": "Pbca", "property": "band gap", "method": {"name": "HSE06, without phonons or spin–orbit coupling, but for the values that name the coupling", "program": "dft", "known_error": "In our tests on 150 semiconductors to which it gave 1 to 4 eV, HSE06 missed the measured gap by 0.3 eV on average, and was up to about 1 eV too narrow in ionic ones."}, "notes": ["Coordinates of k are in the reciprocal axes of the conventional cell."], "structure": {"cell": {"a": 9.338, "b": 11.637, "c": 10.198}, "sites": [["Ba", "8c", 0.1813, 0.1217, 0.2384], ["Ca", "8c", 0.0326, 0.1034, 0.6224], ["Ca", "8c", 0.1238, 0.6322, 0.5391], ["Mo", "8c", 0.1985, 0.1114, 0.9023], ["N", "8c", 0.0595, 0.009, 0.8444], ["N", "8c", 0.1115, 0.2314, 0.9944], ["N", "8c", 0.1789, 0.528, 0.01], ["N", "8c", 0.1988, 0.6669, 0.7604]], "relaxed_in": "r²SCAN", "starting_structure": "a guess, made by putting other elements into another crystal's structure, and relaxing or resizing it with learned potentials"}, "values": {"band_gap_eV": 3.41, "gap_type": "direct", "valence_top_at": "Γ", "conduction_bottom_at": "Γ", "least_direct_gap_eV": 3.41, "band_gap_with_spin_orbit_eV": 3.41}, "ground_state": {"method": "r²SCAN", "program": "dft", "energy_above_hull_meV_per_atom": 0, "band_gap_eV": 2.73, "magnetic_order": "none"}, "notes_on_the_results": {"notes": ["The conduction bands are as low at the zone-boundary point k = (0, 0.5, 0), to within 0.01 eV.", "Spin–orbit coupling doesn't change the gap in r²SCAN on this structure, and so is taken not to change HSE06's."]}, "run_times": {"this_property": ["HSE06 single point with band energies (64 atoms, 4 k-points, bands at 4 k-points): 44 s on 32 vCPUs (Intel Xeon).", "r²SCAN+SOC single point with band energies (64 atoms, 8 k-points, with a search for the band edges over many further k-points): 76 s on 16 vCPUs (AMD EPYC).", "Together these used 44 vCPU-minutes.", "Of these, the runs added for a study of the band edges with spin–orbit coupling (methods run: r²SCAN+SOC) used 20 vCPU-minutes.", "A calculation may also rest on runs that weren't added for it."]}}